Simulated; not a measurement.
{"formula": "Zr3Rh2Si3", "space_group": "Cmcm", "property": "plasma frequency and Fermi velocity", "method": {"name": "r²SCAN", "program": "The DFT code and BoltzTraP2 26.3.1", "known_error": "In our tests on 28 metals, its plasma frequencies missed the measured ones by 13% in the median and were mostly too high, most of all in the magnets Fe and FeSn, at 1.7 and 2.6 times the measured."}, "notes": ["BoltzTraP2 interpolated the bands from 2526 irreducible k-points. The sums over the Fermi surface are at 300 K, without spin–orbit coupling. The plasma frequency is Drude's, unscreened. All electrons are taken to have one mean free path λ, which isn't calculated. Correlations that make electrons heavier are left out."], "values": {"plasma_frequency_eV": 3.0, "rms_fermi_velocity_1e5_m_per_s": 2.97, "resistivity_times_mean_free_path_1e-16_ohm_m2": 18.2, "lowest_plasma_frequency_eV": 2.94, "highest_plasma_frequency_eV": 3.06, "resistivity_times_mean_free_path_along_best_axis_1e-16_ohm_m2": 16.7, "resistivity_times_mean_free_path_along_worst_axis_1e-16_ohm_m2": 20.4}, "structure": {"cell": {"a": 3.918, "b": 10.367, "c": 13.059}, "sites": [["Zr", "4c", 0, 0.1392, 0.25], ["Zr", "8f", 0, 0.4281, 0.1177], ["Rh", "8f", 0, 0.2782, 0.582], ["Si", "4c", 0, 0.8397, 0.25], ["Si", "8f", 0, 0.1032, 0.0421]], "relaxed_in": "r²SCAN", "starting_structure": "a guess, made by putting other elements into another crystal's structure, and relaxing or resizing it with learned potentials"}, "ground_state": {"method": "r²SCAN", "program": "dft", "energy_above_hull_meV_per_atom": 16, "magnetic_order": "none"}, "notes_on_the_results": {"notes": ["The plasma frequency is 3.06 eV along a, 3.00 along c and 2.94 along b, with a root mean square of 3.00. On their own k-mesh, these sums have 0.65 states per eV and atom at the Fermi level.", "The resistivity times λ is 16.7 × 10⁻¹⁶ Ω m² along a, 18.0 along c and 20.4 along b, with a harmonic mean of 18.2."]}, "run_times": {"this_property": ["r²SCAN single point with band energies, 11 runs (16 atoms, 160 k-points): from 16 s (bands at 60 k-points) to 47 s (bands at 980 k-points) on 16 vCPUs (AMD EPYC), summing to 6.1 min.", "BoltzTraP2, band interpolation and Boltzmann transport, 5 runs (16 atoms, 9 bands): from 3 s (60 irreducible k-points) to 33 s (2,526 irreducible k-points) on 4 vCPUs (AMD EPYC), summing to 50 s.", "Together these used 1.7 vCPU-hours."]}}